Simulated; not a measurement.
{"formula": "GaTi3VSe8", "space_group": "R3m", "property": "magnetic ground state among collinear orders", "method": {"name": "r²SCAN", "program": "dft", "known_error": "On metals of V to Ni other than oxides and halides in our tests, it told rightly whether a magnet has a net moment or is an antiferromagnet in 82 of 96, made strong magnets' net moments 14% too large on average, and gave moments to 13 of 22 that have no magnetic order. Its competing phases and elements may have used any of our builds. Put on one zero, their energies agreed within 0.13 meV per atom in nine of ten, but about one magnetic run in fifty ended in another state."}, "notes": ["The moments are spins alone, and a site's is that within a sphere whose radius is about 0.4 of its atom's shortest bond.", "r²SCAN can give a metal moments that are too large, or that the real one lacks, and can choose the wrong order."], "caution": "Some of these results are doubtful; see the notes after them.", "values": {"magnetic_order": "ferromagnetic", "kind_of_order_is_decided_in_this_method": false, "net_moment_μB_per_formula_unit": 2.0, "magnetisation_T": 0.082, "site_moments_μB": {"Ti": -0.07, "V": 2.03}, "spin_polarisation_at_fermi_level_percent": -100, "whole_band_gap_of_the_insulating_spin_eV": 0.65, "list_of_orders": [{"order": "parallel spins", "energy_meV_per_magnetic_atom": 0}, {"order": "spins opposed in half of the V–V pairs at 7.38 Å", "energy_meV_per_magnetic_atom": 0.8}, {"order": "spins opposed in 2/3 of the V–V pairs at 7.38 Å", "energy_meV_per_magnetic_atom": 4.3}, {"order": "no moments", "energy_meV_per_magnetic_atom": 1073}]}, "structure": {"cell": {"a": 7.385, "c": 18.069}, "sites": [["Ga", "3a", 0, 0, 0], ["Ti", "9b", 0.1484, 0.8516, 0.4616], ["V", "3a", 0, 0, 0.6036], ["Se", "3a", 0, 0, 0.3698], ["Se", "3a", 0, 0, 0.8649], ["Se", "9b", 0.1517, 0.8483, 0.705], ["Se", "9b", 0.1603, 0.8397, 0.2019]], "relaxed_in": "r²SCAN", "starting_structure": "a guess, made by putting other elements into another crystal's structure, and relaxing or resizing it with learned potentials"}, "ground_state": {"method": "r²SCAN", "program": "dft", "energy_above_hull_meV_per_atom": 0}, "notes_on_the_results": {"notes": ["By their coarse meshes of k-points, the list's energies can be several meV off.", "The polarisation is averaged over about 0.1 eV, and is negative since it favours the minority spin.", "The magnetic order is undecided, since the lowest states are too close to rank with confidence. One of them has opposed spins and no net moment, and the values are for another.", "This is the lowest state found from seven collinear starts. The list's distances and energies, per V, are from rougher runs with fewer k-points, on the structure relaxed from parallel spins. With the full k-points, and relaxed only where that promised a gain, the best other state lies 0.8 meV per V higher.", "The V ions lie on a symmetry axis and, by a rough count from the net moment, may have their d level partly filled. Uniform strains that split it led to no clearly lower state, but no run started from a Jahn–Teller distortion that alternates from ion to ion. So r²SCAN could have missed a gap that needs such a distortion, or an order of the orbitals or charges.", "It is a half-metal, with its gap in the majority spin.", "The ground state's bands, in r²SCAN, touch or overlap only slightly, and that functional can close a real gap."]}}